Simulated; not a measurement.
{"formula": "GdAg6O8Cl", "space_group": "Fm-3m", "property": "orbital make-up of the electronic states", "method": {"name": "r²SCAN, with Löwdin's projections of the states", "program": "our DFT code", "known_error": "In our tests on 61 crystals, our DFT code and VASP agreed within 0.05 eV on a centre and 1 point on a share nine times in ten, but another choice of orbitals often changes a share by 10 to 60% of itself, and typically moves a centre by 0.1 eV, or by 0.3 for an early metal's d and 0.7 for a metal's p."}, "notes": ["Our DFT code projects the states on free atoms' orbitals, made orthogonal by Löwdin's method, and our own script averages over energy, so counts and shares are approximate.", "A shell's centre is the mean energy of the middle 80% of its filled states, over all its element's atoms, and its marks are the means around their 10% and 90% points. Its count includes its share of the bonds, so a formally empty shell has one too.", "What a shell has below the lowest energy that is counted, as in the 2s bands of N, O and F, is left out, so its count can be short.", "r²SCAN puts Gd's filled 4f states about 3 eV too high, and its empty ones too low.", "Energies are from the Fermi level, and states are counted down to −12 eV. A shell may have gaps between its marks, so its centre is a mean and needn't be a level. Weight in a distant band can pull a mark far out, and the centre too.", "Densities of states are of both spins, and are converged to about 5%, except beside narrow peaks and in dips. Those at the Fermi level are averaged over about 0.1 eV, so beside a steep edge they take in its tail.", "The rest of the states lies in shells that aren't named, such as most elements' outer s, or in no orbital, as between the atoms. Most metals' empty p shells aren't projected on, so their neighbours' counts and shares take in part of that weight.", "The d shell of Gd is wide enough to take in part of the neighbours' states, so its weight in the filled states and at the Fermi level can be too high.", "These states are calculated without spin–orbit coupling, which would split Gd 4f.", "The remaining notes are on the crystal's structure and ground state.", "Without a U, r²SCAN can turn an insulating oxide or halide with moments into a metal.", "r²SCAN can choose the wrong magnetic order in a metal."], "caution": "The crystal's structure or ground state is in some doubt; see the notes after the results.", "structure": {"cell": {"a": 9.927}, "sites": [["Ag", "24d", 0, 0.25, 0.25], ["Gd", "4a", 0, 0, 0], ["Cl", "4b", 0.5, 0.5, 0.5], ["O", "32f", 0.1403, 0.1403, 0.1403]], "relaxed_in": "r²SCAN", "starting_structure": "a guess, made by putting other elements into another crystal's structure, and relaxing or resizing it with learned potentials"}, "values": {"filled_shells": {"Ag 4d": {"electrons_per_atom": 9.3, "centre_eV": -4.14, "lower_mark_eV": -6.4, "upper_mark_eV": -2.0}, "Gd 5d": {"electrons_per_atom": 1.1, "centre_eV": -4.31, "lower_mark_eV": -6.6, "upper_mark_eV": -1.7}, "Gd 4f": {"electrons_per_atom": 7.1, "centre_eV": -3.47, "lower_mark_eV": -3.8, "upper_mark_eV": -2.9}, "Cl 3p": {"electrons_per_atom": 5.7, "centre_eV": -1.74, "lower_mark_eV": -3.3, "upper_mark_eV": -1.3}, "O 2p": {"electrons_per_atom": 4.9, "centre_eV": -3.91, "lower_mark_eV": -6.6, "upper_mark_eV": -1.5}}, "states_at_the_fermi_level_per_eV_per_atom": 0.6, "mean_states_per_eV_per_atom_in_ranges_from_the_fermi_level": {"−1.5 to 0 eV": 0.33, "−0.3 to 0 eV": 0.55, "0 to 0.3 eV": 0.44, "0 to 1.5 eV": 0.33}, "shares_at_the_fermi_level_percent": {"O 2p": 48, "Ag 4d": 41, "Cl 3p": 2, "Gd 5d": 1, "the rest": 7}, "states_at_the_fermi_level_per_eV_per_atom_of_its_element": {"Ag 4d": 0.66, "Gd 5d": 0.12, "Gd 4f": 0.024, "Cl 3p": 0.15, "O 2p": 0.58}}, "ground_state": {"method": "r²SCAN", "program": "our DFT code", "energy_above_hull_meV_per_atom": 0, "magnetic_order": "ferromagnetic", "kind_of_order_is_decided_in_this_method": false}, "notes_on_the_results": {"notes": ["Within 1.5 eV of the Fermi level the density of states, per eV and atom and averaged over about 0.1 eV, is highest (1.28) at the lower end of that range. Unaveraged, it is under 0.002, as in a gap or a very light band, from about −1.12 to −0.47 eV.", "The remaining notes are on the crystal's structure and ground state.", "The magnetic order is undecided, since the lowest states are too close to rank with confidence."]}, "run_times": {"this_property": ["Our DFT code, r²SCAN single point with density of states (16 atoms, 6×6×6 k-mesh, 12×12×12 k-mesh for the density of states, spin-polarised): 34 s on 16 vCPUs (AMD EPYC)."]}}